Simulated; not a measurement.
{"material": "Pm-3m SrTiO₃(100) on I-42m Cu₂CdGeSe₄(001)", "family": "junctions of semiconductors and insulators", "design": {"substrate": "Cu2CdGeSe4", "film": "SrTiO3", "fit": 1}, "method": "One abrupt interface between two stoichiometric slabs in vacuum, at 0 K, with the film strained to the substrate. Each crystal was relaxed beforehand in r²SCAN+rVV10 in VASP. The learned potential PET-MAD ranked its faces and endings, and with D3 chose the arrangement, and but for a ferromagnet set the film's thinning and inner displacements and each slab's far face, which DFT holds as they are. r²SCAN+rVV10 in our DFT code (PAW, 480 eV, dipole correction) relaxed up to 6 Å on each side of the interface, and the same atoms of each slab alone, for up to three pairs of endings. The values are those of the pair with the highest work of separation less what its two cuts cost in the potential. Band edges are those of the unstrained bulk crystals in HSE06, plus any spin–orbit shift from r²SCAN in VASP, lined up by the atoms' potentials in each slab's middle, and followed to the interface along any field there.", "check_against_measurements": {"summary": "The valence offsets were compared with published measurements on 103 pairs, whatever face was measured, and the conduction offsets on 40, many of them derived from measured gaps. They were 0.91 and 0.93 eV off (root mean square). Half of the valence offsets were within 0.38 eV, but 19 missed by over 1 eV, and the worst by 3.9 eV. Sorted afterwards, those with a face that is said to be made neutral by a partly filled plane, or with a warning of a field, did no better than predicting no change, and those with a gap of over 6 eV were about 1.2 eV off. The work and the dipole are unchecked. About a fifth of the library was added after this comparison: most of its magnets, ordered alloys and semimetals, every crystal of over 24 atoms, and those with Pr, Nd or a noble gas.", "properties": {"valence offset": {"bar": "missed, with a mean error in a change of 0.92 eV, against a bar of 0.35 and 1.76 for predicting no change", "least_change_taken_as_resolved": "0.95 eV"}, "conduction offset": {"bar": "missed, with a mean error in a change of 0.70 eV, against a bar of 0.35 and 1.42 for predicting no change", "least_change_taken_as_resolved": "0.95 eV"}}}, "warnings": ["Nothing tests whether the two crystals would react, or whether this interface could be grown. Other faces, endings or oxygen contents can give very different values."], "caution": "Some of these results are doubtful; see the notes after them.", "substrate": {"formula": "Cu2CdGeSe4", "space_group": "I-42m", "lattice_lengths_A": [5.754, 5.754, 11.037], "face": "(001)", "cells_in_the_ending": 1, "outer_planes_before_relaxing": "Cu, Se₂ at 1.3 Å, CdGe at 2.8 Å", "hse06_gap_eV": 0.83, "spin_orbit_coupling_included": true, "bare_ionisation_energy_eV": 5.3, "bare_electron_affinity_eV": 4.47}, "film": {"formula": "SrTiO3", "space_group": "Pm-3m", "lattice_lengths_A": [3.902, 3.902, 3.902], "face": "(100)", "cells_in_the_ending": 1, "outer_planes_before_relaxing": "TiO₂, SrO at 2.0 Å", "hse06_gap_eV": 3.34, "spin_orbit_coupling_included": true, "bare_ionisation_energy_eV": 7.03, "bare_electron_affinity_eV": 3.69}, "fit": "2 cells of SrTiO₃(100) on 1 of Cu₂CdGeSe₄(001), with [01-1] along [100], in 33.1 Å² and 82 atoms; the film is strained by +4.3% and +4.3% in the plane and −2.1% along its normal", "values": {"valence_offset_eV": -1.63, "conduction_offset_eV": 0.88, "work_of_separation_J_per_m2": 0.85, "shortest_distance_across_A": 1.92, "interface_dipole_eV": 0.1, "alignment": "straddling (type I), with the lower conduction edge in Cu₂CdGeSe₄ and the higher valence edge in Cu₂CdGeSe₄"}, "standard_errors": {"work_of_separation_J_per_m2": 0.04, "valence_offset_eV": 0.24, "conduction_offset_eV": 0.24, "interface_dipole_eV": 0.94}, "definitions": {"valence_offset_eV": "The film's valence edge less the substrate's.", "conduction_offset_eV": "The film's conduction edge less the substrate's.", "work_of_separation_J_per_m2": "The energy to part the interface into two relaxed slabs, with the film still strained.", "shortest_distance_across_A": "The shortest distance between an atom of the substrate and one of the film.", "interface_dipole_eV": "How far joining raises the film's levels against the substrate's, from where a common vacuum level puts them.", "standard_errors": "Rough allowances for tied endings, a field in a slab or charge in r²SCAN's bands. They aren't statistical, and leave out the method's own error."}, "search": ["the learned potential PET-MAD, with D3's dispersion, relaxed 32 placings of 2 pairs of endings, and has a work of separation of 0.85 J/m² for this one", "Cu₂CdGeSe₄ ends, before relaxing and in one cell of its face, in Cu, Se₂ at 1.3 Å, CdGe at 2.8 Å", "SrTiO₃ ends, before relaxing and in one cell of its face, in TiO₂, SrO at 2.0 Å"], "other_endings": ["in the same DFT with SrTiO₃ ending in SrO, TiO₂ at 2.0 Å, which ranks 0.07 J/m² behind: valence offset −1.15 eV, conduction offset +1.36 eV, dipole −1.78 eV and work of separation 0.77 J/m²", "another pair of endings ties with the first, in this ranking or in the potential's alone, so its values could have come first"], "bonding": "shortest distance across 1.92 Å (O–Cu, the film's atom first); contacts within 1.17 times their covalent radii and 0.7 Å of both atoms' shortest: O–Cu 3.0 per nm² at 1.92 Å, Ti–Se 6.0 per nm² at 2.85 Å", "structure": {"cell_A": [[5.754, 0.0, 0.0], [0.0, 5.754, 0.0], [0.0, 0.0, 53.76]], "symbols": "Cu Se Se Cd Ge Se Se Cu Cu Se Se Cd Ge Se Se Cu Cu Se Se Cd Ge Se Se Cu Cu Se Se Cd Ge Se Se Cu Sr O Ti O O Sr O Ti O O Sr O Ti O O Sr O Ti O O Sr O Ti O O Sr O Ti O O Sr O Ti O O Sr O Ti O O Sr O Ti O O Sr O Ti O O", "substrate_atoms": 32, "positions_from_the_learned_potential_A": [[2.88, 0.01, 7.17], [1.17, 4.33, 7.22], [4.6, 1.44, 7.23], [2.87, 2.88, 8.68], [5.75, 5.75, 8.75], [4.41, 4.42, 10.24], [1.34, 1.33, 10.24], [5.75, 2.88, 11.49], [2.88, 5.75, 11.49], [4.2, 1.55, 12.75], [1.55, 4.2, 12.75], [0.0, 0.0, 14.25], [2.88, 2.88, 14.25], [1.55, 1.55, 15.75], [4.2, 4.2, 15.75], [2.88, 0.0, 17.01], [0.0, 2.88, 17.01], [1.33, 4.43, 18.27], [4.43, 1.33, 18.27], [2.88, 2.88, 19.77], [0.0, 0.0, 19.77], [4.43, 4.43, 21.26], [1.33, 1.33, 21.26], [0.0, 2.88, 22.52], [2.88, 5.75, 22.53], [4.2, 1.57, 23.78], [1.56, 4.18, 23.78], [0.01, 0.0, 25.23], [2.89, 2.89, 25.29], [1.61, 1.46, 26.7], [4.12, 4.34, 26.71], [0.01, 2.89, 27.57], [1.58, 4.26, 46.34], [1.28, 1.37, 46.59], [1.56, 1.38, 44.75], [2.83, 2.78, 44.7], [5.71, 2.86, 44.69], [1.48, 4.26, 42.71], [1.33, 1.38, 42.78], [1.39, 1.38, 40.89], [2.83, 2.82, 40.89], [5.71, 2.82, 40.89], [1.39, 4.26, 38.98], [1.39, 1.38, 38.98], [1.39, 1.38, 37.07], [2.83, 2.82, 37.07], [5.71, 2.82, 37.07], [1.39, 4.26, 35.16], [1.39, 1.38, 35.16], [1.4, 1.19, 33.26], [2.84, 2.89, 33.24], [5.64, 2.83, 33.27], [1.3, 4.09, 31.27], [1.34, 1.45, 31.35], [1.44, 1.14, 29.53], [2.85, 2.86, 29.58], [5.62, 2.9, 29.5], [4.45, 1.39, 46.34], [4.16, 4.25, 46.59], [4.44, 4.25, 44.75], [5.7, 5.65, 44.7], [2.83, 5.73, 44.69], [4.35, 1.38, 42.71], [4.21, 4.25, 42.78], [4.27, 4.26, 40.89], [5.71, 5.69, 40.89], [2.83, 5.69, 40.89], [4.27, 1.38, 38.98], [4.27, 4.26, 38.98], [4.27, 4.26, 37.07], [5.71, 5.69, 37.07], [2.83, 5.69, 37.07], [4.27, 1.38, 35.16], [4.27, 4.26, 35.16], [4.25, 4.07, 33.26], [0.03, 5.7, 33.28], [2.83, 0.01, 33.25], [4.33, 1.24, 31.25], [4.35, 4.36, 31.36], [4.14, 4.09, 29.54], [0.06, 0.03, 29.42], [2.83, 5.7, 29.58]], "relaxed_positions_A": [[2.88, 0.01, 7.17], [1.17, 4.33, 7.22], [4.6, 1.44, 7.23], [2.87, 2.88, 8.68], [5.75, 5.75, 8.75], [4.41, 4.42, 10.24], [1.34, 1.33, 10.24], [5.75, 2.88, 11.49], [2.88, 5.75, 11.49], [4.2, 1.55, 12.75], [1.55, 4.2, 12.75], [0.0, 0.0, 14.25], [2.88, 2.88, 14.25], [1.55, 1.55, 15.75], [4.2, 4.2, 15.75], [2.88, 0.0, 17.01], [0.0, 2.88, 17.01], [1.33, 4.43, 18.27], [4.43, 1.33, 18.27], [2.88, 2.88, 19.77], [0.0, 0.0, 19.77], [4.43, 4.43, 21.26], [1.33, 1.33, 21.26], [0.0, 2.88, 22.51], [2.88, 5.76, 22.52], [4.2, 1.57, 23.77], [1.55, 4.19, 23.76], [0.01, 0.01, 25.22], [2.89, 2.89, 25.28], [1.61, 1.47, 26.72], [4.12, 4.34, 26.72], [0.0, 2.9, 27.59], [1.58, 4.25, 46.35], [1.28, 1.35, 46.61], [1.56, 1.36, 44.77], [2.83, 2.76, 44.71], [5.71, 2.84, 44.71], [1.48, 4.24, 42.73], [1.33, 1.36, 42.8], [1.39, 1.36, 40.91], [2.83, 2.8, 40.91], [5.71, 2.8, 40.91], [1.39, 4.24, 39.0], [1.39, 1.36, 39.0], [1.39, 1.36, 37.09], [2.83, 2.8, 37.09], [5.71, 2.8, 37.09], [1.39, 4.24, 35.18], [1.39, 1.36, 35.18], [1.4, 1.18, 33.28], [2.83, 2.88, 33.25], [5.64, 2.81, 33.29], [1.31, 4.09, 31.29], [1.33, 1.44, 31.37], [1.42, 1.13, 29.54], [2.86, 2.85, 29.59], [5.64, 2.88, 29.51], [4.46, 1.37, 46.35], [4.16, 4.23, 46.61], [4.44, 4.24, 44.77], [5.7, 5.64, 44.71], [2.83, 5.72, 44.71], [4.35, 1.36, 42.73], [4.21, 4.24, 42.8], [4.27, 4.24, 40.91], [5.71, 5.68, 40.91], [2.83, 5.68, 40.91], [4.27, 1.36, 39.0], [4.27, 4.24, 39.0], [4.27, 4.24, 37.09], [5.71, 5.68, 37.09], [2.83, 5.68, 37.09], [4.27, 1.36, 35.18], [4.27, 4.24, 35.18], [4.26, 4.06, 33.28], [0.02, 5.69, 33.3], [2.83, -0.0, 33.26], [4.32, 1.23, 31.27], [4.35, 4.35, 31.37], [4.14, 4.09, 29.55], [0.04, 0.01, 29.43], [2.82, 5.69, 29.61]], "largest_force_eV_per_A": 0.042}, "notes_on_the_results": {"known_limit": "An outer plane is only partly filled on Cu₂CdGeSe₄(001) (which keeps Cu of a plane of Cu₂). Such a face's bare levels may be far from a real surface's, and so may the line-up where the crystals hardly bond. The comparison with measurements didn't count these among its partly filled polar planes. Where a line on other endings gives only their values, their warnings weren't printed. Such an ending may have a field, charge in its bands, next to no gap or rearranged atoms, as about half of those in a test of junctions did. Our DFT code often warns that a k-mesh, which is shifted off Γ, lacks the crystal's symmetry. For 107 bulk crystals with that warning, the HSE06 gaps were within 0.1 eV of VASP's. Its effect on the slabs is untested. ", "warnings": ["In the slab of SrTiO₃, the elements' potentials have shifted from the bulk's by amounts that differ by 0.29 eV, and their mean places its edges."]}, "run_times": ["structure search with the learned potential PET-MAD and D3 (82 atoms): 302 s on 16 vCPUs (AMD EPYC).", "r²SCAN+rVV10 potentials and edges of a bulk crystal in our DFT code, 2 runs (5 to 8 atoms): 4 to 15 s each on 16 vCPUs (AMD EPYC).", "HSE06 band edges of a bulk crystal in our DFT code, 2 runs (5 to 8 atoms): 5 to 19 s each on 16 vCPUs (AMD EPYC, Intel Xeon).", "r²SCAN+rVV10 relaxation of a slab in our DFT code, 5 runs (32 to 82 atoms): 41 to 532 s each on 16 vCPUs (AMD EPYC).", "r²SCAN+rVV10 single point of a slab in our DFT code, 5 runs (32 to 82 atoms): 25 to 127 s each on 16 vCPUs (AMD EPYC, Intel Xeon)."]}